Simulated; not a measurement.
{"property": "segregation of a dopant, solute or vacancy to a planar fault", "host": "InN", "host_structure": "wurtzite", "fault": "I2 stacking fault on (0 0 0 1)", "guest": "Se on a site of N, at a charge of +1", "series": ["Guests on sites of N at the I2 stacking fault on (0 0 0 1) in wurtzite InN"], "definition": "A segregation energy is that of the cell with the guest at a site, less that with it at the reference, 11.1 Å from the fault's middle. A negative one means that the fault binds the guest. The cell has a uniform background of opposite charge, and no free carriers. The record is for this charge alone, which needn't be the stable one. The fault is polar: in r²SCAN an electron's potential energy steps by −0.19 eV across it, as the height rises towards the cation face. So a positive guest lies 0.190 eV higher anywhere above the fault, until free carriers screen the step. Its energies are shifted to count from the crystal on the other side, with the repeated cell's own field taken out. Every method takes r²SCAN's step, so they agree more than they otherwise would.", "method": "r²SCAN, with plane waves and PAW, in a fixed periodic cell of 192 sites, in which the faults lie 23 Å apart and the guest 12.3 Å from its images. The learned potential PET-MAD, which knows no charge, relaxed 24 starts, with the guest or its neighbours pushed off each site. r²SCAN relaxed every atom, from each ideal site, shaken and without symmetry. The plane waves faded out smoothly about a cutoff of 510 eV, with Gaussian smearing of 0.01 eV, and energies are taken to zero width. The k-mesh was 2×2×1, shifted off Γ. The DFT code's search for lower electronic states ran on each final structure, and included magnetic ones. HSE06 and PBEsol repeated the main sites as single points on r²SCAN's structures, at 480 and 480 eV. The structures were scaled by 0.998 for PBEsol, which brings the pure host to that functional's own volume. There is no spin–orbit coupling, and no vibration or temperature. Neighbours are listed out to 2.64 Å, or to 1.22 times the nearest one's distance if that is more.", "known_errors": "No segregation energy has been checked against a measurement. Wider or longer cells moved ten guests' energies by 0.003 eV (3%) on average, and at most by 0.019. A search with about three times the starts, and harder shakes, changed one of 32 cases drawn at random by over 0.01 eV: an interstitial H, by 0.08. None of those guests had a lone pair.", "segregation_energy_on_the_site_nearest_the_fault's_middle_eV": {"r2SCAN": -0.042, "HSE06": -0.058, "PBEsol": -0.02}, "agreement": "The methods agree on the sign. They span 0.038, or 95% of their mean size.", "lowest_site_near_the_fault": {"height_ang": -3.22, "segregation_energy_eV": {"r2SCAN": -0.046, "HSE06": -0.054, "PBEsol": -0.029}}, "sites": [{"height_ang": -0.35, "segregation_energy_eV": {"r2SCAN": -0.042, "HSE06": -0.058, "PBEsol": -0.02}, "r2SCAN": {"without_the_guest": {"stacking": "cubic", "neighbours_ang": "3 In at 2.166, 1 In at 2.174", "bader_charge_e": -1.53}, "neighbours_ang": "3 In at 2.563, 1 In at 2.597", "move_off_the_site_ang": 0.05, "bader_charge_e": -0.93, "gap_on_a_mesh_that_misses_the_band_edges_eV": 1.08}}, {"height_ang": 2.52, "segregation_energy_eV": {"r2SCAN": 0.129, "HSE06": 0.124, "PBEsol": 0.132}, "r2SCAN": {"without_the_guest": {"stacking": "cubic", "neighbours_ang": "3 In at 2.164, 1 In at 2.174", "bader_charge_e": -1.54}, "neighbours_ang": "3 In at 2.565, 1 In at 2.576", "move_off_the_site_ang": 0.03, "bader_charge_e": -0.94, "gap_on_a_mesh_that_misses_the_band_edges_eV": 1.06}}, {"height_ang": -3.22, "segregation_energy_eV": {"r2SCAN": -0.046, "HSE06": -0.054, "PBEsol": -0.029}, "r2SCAN": {"without_the_guest": {"stacking": "hexagonal", "neighbours_ang": "4 In at 2.165", "bader_charge_e": -1.54}, "neighbours_ang": "3 In at 2.561, 1 In at 2.594", "move_off_the_site_ang": 0.03, "bader_charge_e": -0.94, "gap_on_a_mesh_that_misses_the_band_edges_eV": 1.11}}, {"height_ang": 5.39, "segregation_energy_eV": {"r2SCAN": 0.225}, "r2SCAN": {"without_the_guest": {"stacking": "hexagonal", "neighbours_ang": "3 In at 2.162, 1 In at 2.168", "bader_charge_e": -1.55}, "neighbours_ang": "3 In at 2.564, 1 In at 2.574", "move_off_the_site_ang": 0.03, "bader_charge_e": -0.95, "gap_on_a_mesh_that_misses_the_band_edges_eV": 1.06}}, {"height_ang": -8.95, "segregation_energy_eV": {"r2SCAN": -0.002}, "r2SCAN": {"without_the_guest": {"stacking": "hexagonal", "neighbours_ang": "3 In at 2.163, 1 In at 2.168", "bader_charge_e": -1.55}, "neighbours_ang": "3 In at 2.563, 1 In at 2.591", "move_off_the_site_ang": 0.06, "bader_charge_e": -0.95, "gap_on_a_mesh_that_misses_the_band_edges_eV": 1.16}}, {"height_ang": 11.12, "role": "the reference", "stands_at_eV": 0.19, "r2SCAN": {"without_the_guest": {"stacking": "hexagonal", "neighbours_ang": "3 In at 2.163, 1 In at 2.168", "bader_charge_e": -1.55}, "neighbours_ang": "3 In at 2.563, 1 In at 2.591", "move_off_the_site_ang": 0.06, "bader_charge_e": -0.95, "gap_on_a_mesh_that_misses_the_band_edges_eV": 1.14}}], "clean_fault_r2SCAN": {"energy_mJ_per_m2": 83.4, "expansion_along_the_normal_ang": 0.038, "volume_for_each_site_ang3": 15.62}, "perfect_crystal_r2SCAN": {"space_group": "P6_3mc (186)", "unstrained_cell_to_which_the_indices_refer": {"a_ang": 3.548, "b_ang": 3.548, "c_ang": 5.722, "alpha": 90.0, "beta": 90.0, "gamma": 120.0}, "bulk_modulus_at_fixed_shape_and_sites_GPa": 140, "unstrained_gap_eV": 0.08}, "structures_r2SCAN": {"about": "The atoms are those nearest the guest, in Å from it, with z along the fault's normal.", "cell_ang": [[10.643, -6.145, 0.0], [0.0, 12.289, 0.0], [-1.774, -1.024, 22.926]], "at_a_height_of_-0.35_ang": ["Se 0.000 0.000 0.000", "In 2.084 1.203 0.880", "In 0.000 -2.407 0.880", "In -2.085 1.203 0.880", "In 0.000 0.000 -2.597", "N -1.825 -1.053 -2.907", "N 0.000 2.107 -2.906", "N 1.825 -1.053 -2.906", "N 1.814 3.140 0.039", "N 3.626 0.001 0.039", "N 1.812 -3.141 0.039", "N -1.814 3.140 0.039", "N -1.812 -3.141 0.038", "N -3.626 0.001 0.038", "N 1.814 1.047 2.994", "N -0.001 -2.095 2.994", "N -1.815 1.047 2.994"], "at_the_reference": ["Se 0.000 0.000 0.000", "In -2.084 -1.203 0.883", "In 0.000 2.406 0.883", "In 2.084 -1.203 0.883", "In 0.000 0.000 -2.591", "N 1.823 -1.052 -2.901", "N -1.823 -1.052 -2.901", "N 0.000 2.105 -2.901", "In 0.000 0.000 3.588", "N 1.808 3.142 0.045", "N 3.625 -0.004 0.045", "N -1.816 -3.137 0.045", "N 1.816 -3.137 0.045", "N -3.625 -0.004 0.045", "N -1.809 3.141 0.045", "N -1.809 -1.045 2.989", "N 0.000 2.089 2.989", "N 1.810 -1.045 2.989"]}, "run_times": ["r²SCAN relaxation of the perfect crystal, in the DFT code (4 atoms): 14 s on 8 vCPUs (AMD EPYC).", "r²SCAN relaxation of a fault, with single points of it and of the perfect crystal, in the DFT code, 2 runs (16 to 36 atoms): 78 to 188 s each on 16 vCPUs (AMD EPYC).", "a search of a guest's sites and forms on the learned potential PET-MAD (192 atoms): 151 s on 16 vCPUs (AMD EPYC).", "r²SCAN runs of the wide cell without a guest, in the DFT code, 2 runs (192 atoms): 58 to 160 s each on 16 vCPUs (AMD EPYC, Intel Xeon).", "r²SCAN relaxation and single point of a guest at one site, in the DFT code, 6 runs (192 atoms): 330 to 775 s each on 16 vCPUs (AMD EPYC, Intel Xeon).", "HSE06 single points on r²SCAN's structures, in the DFT code (192 atoms): 108 s on one H100.", "PBEsol search for the perfect crystal's volume, in the DFT code (4 atoms): 5 s on 8 vCPUs (AMD EPYC).", "PBEsol single points on r²SCAN's structures, in the DFT code, 4 runs (192 atoms): 281 to 482 s each on 16 vCPUs (AMD EPYC, AMD EPYC 9755, Intel Xeon)."]}